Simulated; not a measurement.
{"capacitor": "A film of wurtzite Al₀.₆₇Sc₀.₃₃N (0001), 8 cation planes thick, at the polar bulk's lattice, between N-ended NbN(111) electrodes", "model": "It's a periodic stack at 0 K, which starts as one domain with abrupt, coherent interfaces, though the search may move their outermost anions. One slab of the electrode joins the film's top to the next image's bottom, which shorts the capacitor. The cell's area is 27.6 Å², each plane has 3 of the film's cations, and the electrodes are strained onto it. The alloy is one ordered arrangement, with the same composition in every layer, and its rarer cations in zigzag chains of neighbours across the film, so its gap can differ from a random alloy's. Unless a change is named, the film starts stoichiometric, in whole bilayers. Polarisation is counted from the flat, layered form's, so it points to the metal-polar face.", "method": "Plane-wave PAW DFT in VASP 6.6.1 at 520 eV, with 6 irreducible k-points, Gaussian smearing of 0.15 eV and no spin. For each face the learned potential PET-MAD proposed structures, from a basin-hopping search of the registry and the outermost atoms' places, at one orientation of the electrode. Where it found several low ones, they were ranked by three DFT steps each, in a film of 6 cation planes whose middle was held as in the bulk. The whole stack's atoms and its third cell vector were then relaxed in r²SCAN+rVV10, with PET-MAD proposing the steps. Every other method is a single point on that structure. A barrier is the distance from the Fermi level to the film's band edge, extrapolated to its outermost cations along the straight line of the electrostatic potential at its middle's atoms, whose slope is the field. In a polar (001) fluorite that line is fitted with a tail from each face, which falls to 31% a plane, so its field is the one that the middle would have without the faces' distortions. r²SCAN+rVV10's edges are those of a crystal that repeats the film's middle, on a Γ-centred mesh and without spin–orbit coupling. Each other method's edges are those, moved by its difference from r²SCAN+rVV10 in the bulk. r²SCAN+rVV10, PBEsol, LDA and RPBE, whose gaps are too small, are each self-consistent in the whole stack, as is TASK, whose gap is wider. The values with HSE06's edges keep r²SCAN+rVV10's potential and Fermi level in the stack. Here HSE06 is also self-consistent in the whole stack, electrode included, on a coarser mesh of 2 irreducible k-points. Its difference from r²SCAN+rVV10 on that mesh is added to r²SCAN+rVV10's values on the usual one. A hybrid isn't reliable in metals, so neither HSE06 value is a reference for the other. As a second code, Quantum ESPRESSO 7.5 repeats PBEsol on the same structure and k-points, with PseudoDojo's norm-conserving pseudopotentials at 84 Ry.", "known_errors": "These ideal interfaces miss our marks against measured ones, which are rough, oxidised and full of defects. Our 52 barriers with HSE06's edges are a mean of 0.6 eV (28%) off, counting three that we couldn't calculate as wholly wrong, and their changes between electrodes 0.47 eV (94%), with 71% of signs right. In GaN the Fermi level always came out too near the valence band, by up to 1.2 eV. In our own tests, HSE06 in the whole stack differed from its edges alone by a mean of 0.15 eV, and by up to 0.7 (25%). An electrode twice as thick moved two stacks' barriers by up to 0.07 eV (3%), and Quantum ESPRESSO matched VASP's PBEsol barriers to a mean of 0.01 eV (under 1%). Faces of nearly the same energy can have very different barriers, and the search can miss a lower one. Between HfO₂, Hf₀.₅Zr₀.₅O₂ and ZrO₂ on one electrode, beyond the usual shift between those films, 30% of the barriers differed by over 0.25 eV (14% of their mean), and the worst by 2.5 eV, which can reverse the change on switching. So such a difference may come from the face that was found, and not from the film or electrode.", "doubts": ["The electrode is strained by up to 5.0%."], "the_film's_bulk": {"lattice": "stress-free", "atoms_in_its_cell": 12, "that_cell's_r²SCAN+rVV10_edges_A": [5.636, 5.657, 4.96], "angles_deg": [90.0, 90.0, 119.9], "gaps_eV": {"r²SCAN+rVV10": 3.28, "PBEsol": 2.8, "LDA": 2.75, "RPBE": 2.94, "TASK": 3.93, "HSE06": 4.2}, "the_polar_phase's_r²SCAN+rVV10_polarisation_across_the_film_uC_per_cm2": 106.3, "its_PBEsol_optical_permittivity": 5.7}, "the_electrodes": {"crystal": "rock-salt NbN", "face": "N-ended NbN(111)", "r²SCAN+rVV10_bulk_a_b_c_A": [4.403, 4.403, 4.403], "principal_strains_to_fit_the_film_percent": [5.0, 4.5], "atomic_planes": 7, "atoms_in_its_first_plane": {"N": 3}}, "outcome_polarised_upwards": "It stays polar, with 100% of the bulk's polarisation across its middle.", "barriers_at_the_bottom_and_top_eV": {"HSE06's edges on r²SCAN+rVV10's line-up": {"for_electrons": [1.97, 1.87], "for_holes": [2.28, 2.38]}, "r²SCAN+rVV10": {"for_electrons": [1.63, 1.53], "for_holes": [1.7, 1.81]}, "PBEsol": {"for_electrons": [1.39, 1.28], "for_holes": [1.45, 1.57]}, "LDA": {"for_electrons": [1.37, 1.25], "for_holes": [1.43, 1.55]}, "RPBE": {"for_electrons": [1.49, 1.37], "for_holes": [1.5, 1.62]}, "TASK": {"for_electrons": [2.03, 1.93], "for_holes": [1.95, 2.05]}, "HSE06 in the whole stack": {"for_electrons": [2.03, 1.97], "for_holes": [2.22, 2.28]}, "PBEsol in Quantum ESPRESSO": {"for_electrons": [1.4, 1.29], "for_holes": [1.46, 1.57]}}, "barriers_on_the_coarser_mesh_eV": {"r²SCAN+rVV10": {"for_electrons": [1.6, 1.47], "for_holes": [1.73, 1.87]}, "HSE06": {"for_electrons": [2.0, 1.92], "for_holes": [2.25, 2.33]}}, "notes_on_the_results": {"doubts": ["In this stack, the bottom electrode's plane 2, counted from the film, rearranged, with atoms 0.7 Å (rms) from its crystal's sites."]}, "run_times": ["search for an interface's structure with the learned potential PET-MAD, 2 runs (45 atoms): 197 to 281 s each on 32 vCPUs (AMD EPYC).", "first relaxation of a capacitor with the learned potential PET-MAD, 3 runs (57 to 69 atoms): 20 to 22 s each on 8 vCPUs (AMD EPYC).", "PBEsol single points of a capacitor, and of a crystal that repeats its film's middle, in Quantum ESPRESSO (69 atoms): 1,008 s on 32 vCPUs (AMD EPYC)."]}